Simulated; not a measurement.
{"series": "Adsorption of single atoms on hydroxylated β-Ga₂O₃(010), with 5.8 terminal OH and 5.8 bridging OH per nm²", "what_changes": "the element", "about": "These values are gathered from the members' own records, and the series may have further members that aren't given here. A pair of members is compared in the methods that have both. The methods disagree on it if two put it in opposite orders, each by more than any stated margin, and it's otherwise too close to tell if one is within that margin. Signs are counted likewise. A percentage is null where the mean size is within the margin. Agreement between methods doesn't show that they're right.", "quantities": [{"quantity": "adsorption energy, in eV", "methods_and_checks": ["Plane-wave PAW DFT, with one adsorbate in a periodic slab's cell. A learned potential proposed the poses, r²SCAN+rVV10 relaxed the best, and the other functionals took its lowest structure, which they relaxed again on metals and left as it was elsewhere, so another form may be lower in them. Each value is for the lowest structure found in which the adsorbate stays whole, counted from the clean slab and the free adsorbate, and is negative for binding. A member that reacted in every start, or in effect in its lowest structure, is missing. Reactions weren't searched for and no barrier was calculated, so a member with no remark on a lower product may be only metastable too. Members can also differ in their cell, as each one's coverage shows, and unlike surfaces in their slab's thickness and in how fully they're ended."], "members": [{"member": "H", "note": "0.7 per nm²; H bonded to the surface's O at 0.97 Å; counted from a metastable form of the clean slab; on a denser k-mesh than usual; this state may have a partly filled band, so its energy may depend more than usual on the coverage; its class is unchecked against measurements; its own record has a doubt", "r²SCAN+rVV10": -1.4, "rev-vdW-DF2": -1.89, "RPBE-D3": -1.64}, {"member": "N", "note": "0.7 per nm²; N bonded to the surface's O at 1.35 Å, with 2 Ga–O bonds of the slab opened, reaching below the outermost atoms; counted from a metastable form of the clean slab; the search also met a lower product of a reaction, at -1.70 eV in r²SCAN+rVV10; its class is unchecked against measurements", "r²SCAN+rVV10": -1.18, "rev-vdW-DF2": -1.56, "RPBE-D3": -1.4, "HSE06-D3": -1.21, "ωB97M-V": -1.01}, {"member": "O", "note": "0.7 per nm²; O bonded to the surface's Ga at 1.88 Å, with 2 Ga–O bonds of the slab opened, reaching below the outermost atoms; counted from a metastable form of the clean slab; the search also met a lower product of a reaction, at -1.93 eV in r²SCAN+rVV10; its class is unchecked against measurements", "r²SCAN+rVV10": -1.74, "rev-vdW-DF2": -2.08, "RPBE-D3": -1.69, "HSE06-D3": -1.52, "ωB97M-V": -1.61}, {"member": "F", "note": "0.7 per nm²; F bonded to the surface's Ga at 1.83 Å, hydrogen-bonded, with 1 Ga–O bond of the slab opened; counted from a metastable form of the clean slab; its class is unchecked against measurements", "r²SCAN+rVV10": -2.3, "rev-vdW-DF2": -2.42, "RPBE-D3": -2.14, "HSE06-D3": -1.85, "ωB97M-V": -1.81}, {"member": "Cl", "note": "0.7 per nm²; Cl bonded to the surface's Ga at 2.43 Å, hydrogen-bonded; counted from a metastable form of the clean slab; its class is unchecked against measurements", "r²SCAN+rVV10": -1.0, "rev-vdW-DF2": -0.99, "RPBE-D3": -0.82, "HSE06-D3": -0.74, "ωB97M-V": -0.51}], "agreement": {"margin": 0.05, "all methods": {"on_each_member's_sign": {"agree": 5, "disagree": 0}, "on_each_pair's_order": {"agree": 9, "disagree": 0, "too_close_to_tell": 1}}, "rev-vdW-DF2 against r²SCAN+rVV10": {"on_each_member's_sign": {"agree": 5, "disagree": 0}, "on_each_pair's_order": {"agree": 10, "disagree": 0}, "mean_difference": -0.264, "mean_absolute_difference_as_percent_of_the_mean_size": 17.6, "mean_absolute_difference_in_changes_between_members_as_percent_of_their_mean_size": 39.9}, "RPBE-D3 against r²SCAN+rVV10": {"on_each_member's_sign": {"agree": 5, "disagree": 0}, "on_each_pair's_order": {"agree": 9, "disagree": 0, "too_close_to_tell": 1}, "mean_difference": -0.014, "mean_absolute_difference_as_percent_of_the_mean_size": 11.2, "mean_absolute_difference_in_changes_between_members_as_percent_of_their_mean_size": 38.6}, "HSE06-D3 against r²SCAN+rVV10": {"on_each_member's_sign": {"agree": 4, "disagree": 0}, "on_each_pair's_order": {"agree": 6, "disagree": 0}, "mean_difference": 0.225, "mean_absolute_difference_as_percent_of_the_mean_size": 15.4, "mean_absolute_difference_in_changes_between_members_as_percent_of_their_mean_size": 33.2}, "ωB97M-V against r²SCAN+rVV10": {"on_each_member's_sign": {"agree": 4, "disagree": 0}, "on_each_pair's_order": {"agree": 6, "disagree": 0}, "mean_difference": 0.32, "mean_absolute_difference_as_percent_of_the_mean_size": 20.6, "mean_absolute_difference_in_changes_between_members_as_percent_of_their_mean_size": 31.4}}}]}